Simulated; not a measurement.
{"series": "Adsorption of compounds of C on a free sheet of graphene", "what_changes": "the ligands", "about": "These values are gathered from the members' own records, and the series may have further members that aren't given here. A pair of members is compared in the methods that have both. The methods disagree on it if two put it in opposite orders, each by more than any stated margin, and it's otherwise too close to tell if one is within that margin. Signs are counted likewise. A percentage is null where the mean size is within the margin. Agreement between methods doesn't show that they're right.", "quantities": [{"quantity": "adsorption energy, in eV", "methods_and_checks": ["Plane-wave PAW DFT, with one adsorbate in a periodic slab's cell. A learned potential proposed the poses, r²SCAN+rVV10 relaxed the best, and the other functionals took its lowest structure, which they relaxed again on metals and left as it was elsewhere, so another form may be lower in them. Each value is for the lowest structure found in which the adsorbate stays whole, counted from the clean slab and the free adsorbate, and is negative for binding. A member that reacted in every start, or in effect in its lowest structure, is missing. Reactions weren't searched for and no barrier was calculated, so a member with no remark on a lower product may be only metastable too. Members can also differ in their cell, as each one's coverage shows, and unlike surfaces in their slab's thickness and in how fully they're ended."], "members": [{"member": "CH4", "note": "0.8 per nm²; no bond to the surface", "r²SCAN+rVV10": -0.13, "rev-vdW-DF2": -0.13, "RPBE-D3": -0.14}, {"member": "CHF3", "note": "0.8 per nm²; no bond to the surface; its class is unchecked against measurements", "r²SCAN+rVV10": -0.22, "rev-vdW-DF2": -0.18, "RPBE-D3": -0.15}, {"member": "CF4", "note": "0.8 per nm²; no bond to the surface; its class is unchecked against measurements", "r²SCAN+rVV10": -0.22, "rev-vdW-DF2": -0.17, "RPBE-D3": -0.12}], "agreement": {"margin": 0.05, "all methods": {"on_each_member's_sign": {"agree": 3, "disagree": 0}, "on_each_pair's_order": {"agree": 0, "disagree": 0, "too_close_to_tell": 3}}, "rev-vdW-DF2 against r²SCAN+rVV10": {"on_each_member's_sign": {"agree": 3, "disagree": 0}, "on_each_pair's_order": {"agree": 0, "disagree": 0, "too_close_to_tell": 3}, "mean_difference": 0.03, "mean_absolute_difference_as_percent_of_the_mean_size": 15.8, "mean_absolute_difference_in_changes_between_members_as_percent_of_their_mean_size": 55.6}, "RPBE-D3 against r²SCAN+rVV10": {"on_each_member's_sign": {"agree": 3, "disagree": 0}, "on_each_pair's_order": {"agree": 0, "disagree": 0, "too_close_to_tell": 3}, "mean_difference": 0.0533, "mean_absolute_difference_as_percent_of_the_mean_size": 31.6, "mean_absolute_difference_in_changes_between_members_as_percent_of_their_mean_size": 122.2}}}]}